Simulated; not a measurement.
{"formula": "Fr4AlSbCl12", "space_group": "P4/mmm", "property": "orbital make-up of the electronic states", "method": {"name": "r²SCAN+rVV10, with Löwdin's projections of the states", "program": "our DFT code", "known_error": "In our tests on 61 crystals, our DFT code and VASP agreed within 0.05 eV on a centre and 1 point on a share nine times in ten, but another choice of orbitals often changes a share by 10 to 60% of itself, and typically moves a centre by 0.1 eV, or by 0.3 for an early metal's d and 0.7 for a metal's p."}, "notes": ["Our DFT code projects the states on free atoms' orbitals, made orthogonal by Löwdin's method, and our own script averages over energy, so counts and shares are approximate.", "A shell's centre is the mean energy of the middle 80% of its filled states, over all its element's atoms, and its marks are the means around their 10% and 90% points. Its count includes its share of the bonds, so a formally empty shell has one too.", "Energies are from the valence-band top, and states are counted down to −17 eV. A shell may have gaps between its marks, so its centre is a mean and needn't be a level. Weight in a distant band can pull a mark far out, and the centre too.", "The shares of the highest filled and the lowest empty state are means over any states that are degenerate with them. Those within 0.3 eV can differ, since a flatter band nearby can outweigh that state.", "The rest of the states lies in shells that aren't named, such as most elements' outer s, or in no orbital, as between the atoms. Most metals' empty p shells aren't projected on, so their neighbours' counts and shares take in part of that weight.", "These states are calculated without spin–orbit coupling, which would split Sb 5p.", "The remaining notes are on the crystal's structure and ground state.", "Nearly all the compounds of Fr from which the hull is built are copies of like elements' compounds, so a missing competing phase is likelier than usual."], "caution": "The crystal's structure or ground state is in some doubt; see the notes after the results.", "values": {"filled_shells": {"Al 3p": {"electrons_per_atom": 1.6, "centre_eV": null, "lower_mark_eV": null, "upper_mark_eV": -2.4}, "Sb 5s": {"electrons_per_atom": 1.3, "centre_eV": -11.36, "lower_mark_eV": -16.7, "upper_mark_eV": -9.3}, "Sb 5p": {"electrons_per_atom": 2.2, "centre_eV": null, "lower_mark_eV": null, "upper_mark_eV": -5.0}, "Cl 3p": {"electrons_per_atom": 5.5, "centre_eV": -1.94, "lower_mark_eV": -4.5, "upper_mark_eV": -0.3}}, "shares_within_0.3_eV_of_the_valence_band_top_percent": {"Cl 3p": 98, "the rest": 2}, "shares_within_0.3_eV_of_the_conduction_band_bottom_percent": {"Cl 3p": 63, "Sb 5s": 33, "the rest": 4}, "shares_of_the_highest_filled_state_percent": {"Cl 3p": 100}, "shares_of_the_lowest_empty_state_percent": {"Cl 3p": 61, "Sb 5s": 32, "the rest": 7}}, "structure": {"cell": {"a": 7.333, "c": 10.324}, "sites": [["Fr", "4i", 0, 0.5, 0.2292], ["Al", "1a", 0, 0, 0], ["Sb", "1d", 0.5, 0.5, 0.5], ["Cl", "2g", 0, 0, 0.2289], ["Cl", "2h", 0.5, 0.5, 0.2679], ["Cl", "4j", 0.2264, 0.2264, 0], ["Cl", "4k", 0.2688, 0.2688, 0.5]], "relaxed_in": "r²SCAN+rVV10", "starting_structure": "a guess, made by putting other elements into a known structure and scaling its cell"}, "ground_state": {"method": "r²SCAN+rVV10", "program": "our DFT code", "energy_above_hull_meV_per_atom": 0, "magnetic_order": "none"}, "notes_on_the_results": {"notes": ["Part of Al 3p lies far down, among the s bands, which pull its lower mark down to −13.5 eV, and can pull its centre too, which comes out at −7.63 eV, so neither is given as a value.", "Part of Sb 5p lies far down, among the s bands, which pull its lower mark down to −15.5 eV, and can pull its centre too, which comes out at −8.31 eV, so neither is given as a value.", "The remaining notes are on the crystal's structure and ground state.", "At its size, the gap in r²SCAN+rVV10 is typically 20 to 40% too narrow, by our tests, and can be under half the real one."]}, "run_times": {"this_property": ["Our DFT code, r²SCAN+rVV10 single point with density of states (18 atoms, 48 k-points, 384-point k-mesh for the density of states): 50 s on 16 vCPUs (Intel Xeon)."]}}